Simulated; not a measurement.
{"material": "C2/m TaSb₂(10-1) on Pnnm RuAs₂(010)", "family": "metals on semiconductors and insulators", "design": {"substrate": "RuAs2", "film": "TaSb2", "fit": 1}, "method": "One abrupt interface between two stoichiometric slabs in vacuum, at 0 K, with the film strained to the substrate. Indices are on the axes of each space group's standard setting. Each crystal was relaxed beforehand in r²SCAN+rVV10 in VASP. The learned potential PET-MAD ranked its faces and endings, and with D3 chose the arrangement, and but for magnetic metals and some other magnets set the film's thinning and inner displacements and each slab's far face, which DFT holds as they are. r²SCAN+rVV10 in our DFT code (PAW, 480 eV, dipole correction) relaxed up to 6 Å on each side of the interface, and the same atoms of each slab alone, for up to three pairs of endings. The values are those of the pair with the highest work of separation less the cost of its two cuts, which is the potential's less what the bare slabs gain in DFT. Band edges are those of the unstrained bulk crystals in HSE06, plus any spin–orbit shift from r²SCAN in VASP, lined up by the atoms' potentials in each slab's middle, and followed to the interface along any field there.", "check_against_measurements": {"summary": "The barriers were compared with published measurements on 249 pairs, whatever face was measured and with a pair's two barriers related by its measured gap, and were 0.45 eV off for electrons and 0.53 for holes (root mean square), with the largest misses on wide gaps. Their differences between two substrates under one metal beat predicting none, though for electrons only narrowly without the gaps of over 5 eV, but those between two metals on one substrate didn't: they were 0.44 eV off against 0.38, though 70% of those measured at 0.2 eV or more had the right sign. The works were compared with those of 62 pairs, mostly from liquid drops on ceramics or glass and then raised by 28% (the median by which the solid metals' calculated surface energies exceed their liquids' measured surface tensions), and were 0.76 J/m² too high on average, most of all on nitrides, SiC and diamond, and their differences were worse than predicting none (1.04 against 0.54 J/m²). The dipole is unchecked. Where two metals' barriers were calculated to differ by 0.65 eV or more, the measured difference was typically a third of that, so a ranking of metals is the calculation's, and may not hold in real contacts. The 25 electron barriers that were calculated at 0.6 eV or less, with 1.5 eV or more for holes, were 0.5 eV too low on average. About a fifth of the library was added after this comparison: most of its magnets, ordered alloys and semimetals, every crystal of over 24 atoms, and those with Pr, Nd or a noble gas. Eleven electron barriers with those metals, seven of them Cr's, were then 0.77 eV off, or 0.43 without Cr on BN, which was 2.2 eV too low. Three more were stopped unfinished.", "properties": {"electron barrier": {"bar": "missed, with an error in a change of substrate of 0.63 eV, against a bar of 0.40 and 1.31 for predicting no change", "least_change_taken_as_resolved": "0.65 eV"}, "hole barrier": {"bar": "missed, with an error in a change of substrate of 0.80 eV, against a bar of 0.40 and 1.71 for predicting no change", "least_change_taken_as_resolved": "0.8 eV"}}, "failed": {"a barrier's change between two metals on one substrate": "an error of 0.44 eV, against a bar of 0.40 and 0.38 for predicting no change", "work of separation": "an error in a change of 1.04 J/m², against a bar of 0.45 and 0.54 for predicting no change"}}, "known_limit": "Against measurements of liquid metals on crystals with a gap, this method's works of separation did worse than predicting no change. They are those of ideal, clean faces, and can be many times the measured ones, above all on diamond, SiC and nitrides.", "warnings": ["Nothing tests how far the two crystals would react in time, or whether this interface could be grown. Other faces, endings or oxygen contents can give very different values."], "caution": "Some of these results are doubtful; see the notes after them.", "substrate": {"formula": "RuAs2", "space_group": "Pnnm", "lattice_lengths_A": [5.427, 6.193, 2.992], "face": "(010)", "cells_in_the_ending": 1, "outer_planes_before_relaxing": "As, Ru at 0.8 Å, As at 1.7 Å", "on_the_relaxed_bare_face": "each element's outermost atom lies at a depth of 0.0 Å for As and 1.0 Å for Ru", "hse06_gap_eV": 1.0, "r2scan_rvv10_gap_without_spin_orbit_coupling_eV": 0.62, "spin_orbit_coupling_included": true, "bare_ionisation_energy_eV": 5.88, "bare_electron_affinity_eV": 4.88}, "film": {"formula": "TaSb2", "space_group": "C2/m", "lattice_lengths_A": [10.245, 3.672, 8.328], "face": "(10-1)", "cells_in_the_ending": 1, "outer_planes_before_relaxing": "Sb, Sb at 0.7 Å, Ta at 1.3 Å, Ta at 1.9 Å", "on_the_relaxed_bare_face": "each element's outermost atom lies at a depth of 0.0 Å for Sb and 1.4 Å for Ta", "note": "The lattice lengths are the unstrained crystal's, and the bare levels the strained film's.", "bare_work_function_eV": 4.9}, "fit": "3 cells of TaSb₂(10-1) on 6 of RuAs₂(010), with [101] along [001], in 97.4 Å² and 198 atoms; the film is strained by −1.5% and −4.2% in the plane and +2.2% along its normal", "values": {"electron_barrier_eV": 0.05, "hole_barrier_eV": 0.95, "work_of_separation_J_per_m2": 0.96, "shortest_distance_across_A": 2.57, "interface_dipole_eV": -0.02}, "standard_errors": {"electron_barrier_eV": 0.2, "hole_barrier_eV": 0.2, "interface_dipole_eV": 0.2}, "definitions": {"electron_barrier_eV": "The substrate's conduction edge less the Fermi level.", "hole_barrier_eV": "The Fermi level less the substrate's valence edge.", "work_of_separation_J_per_m2": "The energy to part the interface into two relaxed slabs, with the film still strained.", "shortest_distance_across_A": "The shortest distance between an atom of the substrate and one of the film.", "interface_dipole_eV": "How far joining raises the film's levels against the substrate's, from where a common vacuum level puts them.", "standard_errors": "Rough allowances for tied endings, a field in a slab, charge in r²SCAN's bands or a semimetal's gap on the k-mesh. They aren't statistical, and leave out the method's own error."}, "search": ["the learned potential PET-MAD, with D3's dispersion, relaxed 32 placings, and has a work of separation of 1.21 J/m² for this one", "RuAs₂ ends, before relaxing and in one cell of its face, in As, Ru at 0.8 Å, As at 1.7 Å", "TaSb₂ ends, before relaxing and in one cell of its face, in Sb, Sb at 0.7 Å, Ta at 1.3 Å, Ta at 1.9 Å"], "other_endings": [], "bonding": "shortest distance across 2.57 Å (Sb–As, the film's atom first); contacts within 1.17 times their covalent radii and 0.7 Å of both atoms' shortest: Sb–As 5.1 per nm² at 2.57–2.98 Å, Sb–Ru 4.1 per nm² at 2.68–2.87 Å, Ta–As 2.1 per nm² at 2.84–2.96 Å", "structure": {"cell_A": [[8.975, 0.0, 0.0], [0.0, 10.855, 0.0], [0.0, 0.0, 50.4]], "symbols": "As Ru As As Ru As As Ru As As Ru As As Ru As As Ru As As Ru As As Ru As As Ru As As Ru As As Ru As As Ru As As Ru As As Ru As As Ru As As Ru As As Ru As As Ru As As Ru As As Ru As As Ru As As Ru As As Ru As As Ru As As Ru As As Ru As As Ru As As Ru As As Ru As As Ru As As Ru As As Ru As As Ru As As Ru As As Ru As As Ru As As Ru As As Ru As As Ru As As Ru As As Ru As As Ru As As Ru As As Ru As As Ru As As Ru As As Ru As As Ru As Sb Sb Ta Ta Sb Sb Sb Sb Ta Ta Sb Sb Sb Sb Ta Ta Sb Sb Sb Sb Ta Ta Sb Sb Sb Sb Ta Ta Sb Sb Sb Sb Ta Ta Sb Sb Sb Sb Ta Ta Sb Sb Sb Sb Ta Ta Sb Sb Sb Sb Ta Ta Sb Sb", "substrate_atoms": 144, "positions_from_the_learned_potential_A": [[0.0, 4.52, 7.07], [1.5, 2.79, 8.02], [0.01, 0.96, 8.73], [1.5, 3.65, 10.2], [0.01, 0.01, 11.01], [1.5, 1.77, 11.84], [0.0, 4.5, 13.27], [1.5, 2.71, 14.1], [0.0, 0.93, 14.92], [1.5, 3.64, 16.37], [0.0, 0.0, 17.19], [1.5, 1.79, 18.02], [0.0, 4.5, 19.46], [1.5, 2.71, 20.29], [0.0, 0.93, 21.12], [1.5, 3.64, 22.56], [0.0, 0.0, 23.39], [1.5, 1.79, 24.21], [8.95, 4.5, 25.65], [1.48, 2.73, 26.46], [8.95, 0.91, 27.27], [1.47, 3.81, 28.62], [0.03, 10.81, 29.49], [1.46, 1.81, 29.99], [0.0, 9.95, 7.07], [1.5, 8.22, 8.02], [0.01, 6.39, 8.73], [1.5, 9.08, 10.2], [0.01, 5.44, 11.01], [1.5, 7.2, 11.84], [0.0, 9.93, 13.27], [1.5, 8.14, 14.1], [0.0, 6.35, 14.92], [1.5, 9.07, 16.37], [0.0, 5.43, 17.19], [1.5, 7.22, 18.02], [0.0, 9.93, 19.46], [1.5, 8.14, 20.29], [0.0, 6.35, 21.12], [1.5, 9.07, 22.56], [0.0, 5.43, 23.39], [1.5, 7.22, 24.21], [8.96, 9.92, 25.63], [1.5, 8.15, 26.44], [8.96, 6.37, 27.29], [1.56, 9.15, 28.61], [0.05, 5.57, 29.55], [1.68, 7.34, 30.23], [2.99, 4.52, 7.07], [4.49, 2.79, 8.02], [3.0, 0.96, 8.73], [4.49, 3.65, 10.2], [3.0, 0.01, 11.01], [4.49, 1.77, 11.84], [2.99, 4.5, 13.27], [4.49, 2.71, 14.1], [2.99, 0.93, 14.92], [4.49, 3.64, 16.37], [2.99, 0.0, 17.19], [4.49, 1.79, 18.02], [2.99, 4.5, 19.46], [4.49, 2.71, 20.29], [2.99, 0.93, 21.12], [4.49, 3.64, 22.56], [2.99, 0.0, 23.39], [4.49, 1.79, 24.21], [3.0, 4.48, 25.62], [4.5, 2.72, 26.48], [3.0, 0.94, 27.27], [4.53, 3.73, 28.72], [3.0, 0.08, 29.47], [4.51, 1.81, 30.27], [2.99, 9.95, 7.07], [4.49, 8.22, 8.02], [3.0, 6.39, 8.73], [4.49, 9.08, 10.2], [3.0, 5.44, 11.01], [4.49, 7.2, 11.84], [2.99, 9.93, 13.27], [4.49, 8.14, 14.1], [2.99, 6.35, 14.92], [4.49, 9.07, 16.37], [2.99, 5.43, 17.19], [4.49, 7.22, 18.02], [2.99, 9.93, 19.46], [4.49, 8.14, 20.29], [2.99, 6.35, 21.12], [4.49, 9.07, 22.56], [2.99, 5.43, 23.39], [4.49, 7.22, 24.21], [3.0, 9.92, 25.62], [4.48, 8.15, 26.45], [3.0, 6.34, 27.25], [4.44, 9.1, 28.68], [3.0, 5.47, 29.43], [4.36, 7.32, 30.35], [5.99, 4.52, 7.07], [7.48, 2.79, 8.02], [5.99, 0.96, 8.73], [7.49, 3.65, 10.2], [5.99, 0.01, 11.01], [7.49, 1.77, 11.84], [5.98, 4.5, 13.27], [7.48, 2.71, 14.1], [5.98, 0.93, 14.92], [7.48, 3.64, 16.37], [5.98, 0.0, 17.19], [7.48, 1.79, 18.02], [5.98, 4.5, 19.46], [7.48, 2.71, 20.29], [5.98, 0.93, 21.12], [7.48, 3.64, 22.56], [5.98, 0.0, 23.39], [7.48, 1.79, 24.21], [5.99, 4.5, 25.67], [7.47, 2.72, 26.54], [5.99, 0.91, 27.33], [7.48, 3.71, 28.9], [5.92, 10.82, 29.55], [7.46, 1.55, 30.57], [5.99, 9.95, 7.07], [7.48, 8.22, 8.02], [5.99, 6.39, 8.73], [7.49, 9.08, 10.2], [5.99, 5.44, 11.01], [7.49, 7.2, 11.84], [5.98, 9.93, 13.27], [7.48, 8.14, 14.1], [5.98, 6.35, 14.92], [7.48, 9.07, 16.37], [5.98, 5.43, 17.19], [7.48, 7.22, 18.02], [5.98, 9.93, 19.46], [7.48, 8.14, 20.29], [5.98, 6.35, 21.12], [7.48, 9.07, 22.56], [5.98, 5.43, 23.39], [7.48, 7.22, 24.21], [5.98, 9.93, 25.65], [7.47, 8.14, 26.48], [5.99, 6.36, 27.33], [7.45, 9.08, 28.73], [5.93, 5.55, 29.6], [7.45, 7.31, 30.43], [2.38, 6.02, 43.33], [6.08, 6.03, 42.88], [4.18, 4.22, 41.82], [1.35, 7.83, 41.28], [8.14, 6.02, 40.94], [3.04, 6.02, 39.91], [5.59, 7.83, 39.34], [0.35, 7.82, 38.63], [7.32, 6.01, 37.97], [4.43, 6.06, 37.31], [2.37, 7.85, 36.68], [6.14, 4.19, 36.04], [8.65, 6.07, 35.43], [3.61, 6.07, 34.38], [1.46, 4.31, 34.26], [7.54, 7.78, 33.24], [5.71, 5.69, 32.39], [0.37, 5.77, 32.19], [2.38, 9.64, 43.33], [6.08, 9.64, 42.88], [4.18, 7.83, 41.82], [1.35, 0.59, 41.28], [8.14, 9.63, 40.94], [3.04, 9.64, 39.91], [5.59, 0.59, 39.34], [0.35, 0.59, 38.63], [7.32, 9.63, 37.97], [4.45, 9.62, 37.29], [2.39, 0.5, 36.79], [6.13, 7.82, 35.89], [8.6, 9.61, 35.35], [3.65, 9.6, 34.26], [1.38, 7.84, 33.97], [7.59, 0.82, 33.39], [5.79, 9.78, 32.19], [0.35, 9.75, 32.02], [2.38, 2.4, 43.33], [6.08, 2.41, 42.88], [4.18, 0.6, 41.82], [1.35, 4.21, 41.28], [8.14, 2.4, 40.94], [3.04, 2.41, 39.91], [5.59, 4.21, 39.34], [0.35, 4.2, 38.63], [7.32, 2.39, 37.97], [4.41, 2.37, 37.37], [2.41, 4.25, 36.85], [6.15, 0.6, 35.96], [8.77, 2.36, 35.53], [3.46, 2.37, 34.62], [1.43, 0.45, 34.16], [7.61, 4.08, 33.64], [5.48, 2.48, 32.76], [0.77, 2.47, 32.4]], "relaxed_positions_A": [[0.0, 4.52, 7.07], [1.5, 2.79, 8.02], [0.01, 0.96, 8.73], [1.5, 3.65, 10.2], [0.01, 0.01, 11.01], [1.5, 1.77, 11.84], [0.0, 4.5, 13.27], [1.5, 2.71, 14.1], [0.0, 0.93, 14.92], [1.5, 3.64, 16.37], [0.0, 0.0, 17.19], [1.5, 1.79, 18.02], [0.0, 4.5, 19.46], [1.5, 2.71, 20.29], [0.0, 0.93, 21.12], [1.5, 3.64, 22.56], [0.0, 0.0, 23.39], [1.5, 1.79, 24.21], [8.95, 4.5, 25.66], [1.48, 2.73, 26.47], [8.97, 0.9, 27.28], [1.44, 3.78, 28.66], [0.13, 10.78, 29.47], [1.44, 1.81, 30.06], [0.0, 9.95, 7.07], [1.5, 8.22, 8.02], [0.01, 6.39, 8.73], [1.5, 9.08, 10.2], [0.01, 5.44, 11.01], [1.5, 7.2, 11.84], [0.0, 9.93, 13.27], [1.5, 8.14, 14.1], [0.0, 6.35, 14.92], [1.5, 9.07, 16.37], [0.0, 5.43, 17.19], [1.5, 7.22, 18.02], [0.0, 9.93, 19.46], [1.5, 8.14, 20.29], [0.0, 6.35, 21.12], [1.5, 9.07, 22.56], [0.0, 5.43, 23.39], [1.5, 7.22, 24.21], [8.97, 9.91, 25.63], [1.5, 8.13, 26.44], [8.95, 6.38, 27.3], [1.56, 9.11, 28.62], [0.06, 5.61, 29.56], [1.68, 7.35, 30.3], [2.99, 4.52, 7.07], [4.49, 2.79, 8.02], [3.0, 0.96, 8.73], [4.49, 3.65, 10.2], [3.0, 0.01, 11.01], [4.49, 1.77, 11.84], [2.99, 4.5, 13.27], [4.49, 2.71, 14.1], [2.99, 0.93, 14.92], [4.49, 3.64, 16.37], [2.99, 0.0, 17.19], [4.49, 1.79, 18.02], [2.99, 4.5, 19.46], [4.49, 2.71, 20.29], [2.99, 0.93, 21.12], [4.49, 3.64, 22.56], [2.99, 0.0, 23.39], [4.49, 1.79, 24.21], [3.0, 4.46, 25.62], [4.5, 2.72, 26.5], [2.99, 0.93, 27.25], [4.56, 3.71, 28.76], [2.97, 0.07, 29.43], [4.49, 1.8, 30.33], [2.99, 9.95, 7.07], [4.49, 8.22, 8.02], [3.0, 6.39, 8.73], [4.49, 9.08, 10.2], [3.0, 5.44, 11.01], [4.49, 7.2, 11.84], [2.99, 9.93, 13.27], [4.49, 8.14, 14.1], [2.99, 6.35, 14.92], [4.49, 9.07, 16.37], [2.99, 5.43, 17.19], [4.49, 7.22, 18.02], [2.99, 9.93, 19.46], [4.49, 8.14, 20.29], [2.99, 6.35, 21.12], [4.49, 9.07, 22.56], [2.99, 5.43, 23.39], [4.49, 7.22, 24.21], [3.0, 9.9, 25.63], [4.49, 8.13, 26.45], [3.0, 6.33, 27.24], [4.43, 9.07, 28.68], [3.0, 5.45, 29.41], [4.35, 7.34, 30.41], [5.99, 4.52, 7.07], [7.48, 2.79, 8.02], [5.99, 0.96, 8.73], [7.49, 3.65, 10.2], [5.99, 0.01, 11.01], [7.49, 1.77, 11.84], [5.98, 4.5, 13.27], [7.48, 2.71, 14.1], [5.98, 0.93, 14.92], [7.48, 3.64, 16.37], [5.98, 0.0, 17.19], [7.48, 1.79, 18.02], [5.98, 4.5, 19.46], [7.48, 2.71, 20.29], [5.98, 0.93, 21.12], [7.48, 3.64, 22.56], [5.98, 0.0, 23.39], [7.48, 1.79, 24.21], [6.0, 4.5, 25.69], [7.47, 2.69, 26.56], [5.97, 0.91, 27.34], [7.48, 3.69, 28.99], [5.8, 10.82, 29.55], [7.45, 1.48, 30.58], [5.99, 9.95, 7.07], [7.48, 8.22, 8.02], [5.99, 6.39, 8.73], [7.49, 9.08, 10.2], [5.99, 5.44, 11.01], [7.49, 7.2, 11.84], [5.98, 9.93, 13.27], [7.48, 8.14, 14.1], [5.98, 6.35, 14.92], [7.48, 9.07, 16.37], [5.98, 5.43, 17.19], [7.48, 7.22, 18.02], [5.98, 9.93, 19.46], [7.48, 8.14, 20.29], [5.98, 6.35, 21.12], [7.48, 9.07, 22.56], [5.98, 5.43, 23.39], [7.48, 7.22, 24.21], [5.98, 9.93, 25.65], [7.47, 8.15, 26.48], [5.99, 6.37, 27.34], [7.45, 9.15, 28.74], [5.92, 5.6, 29.62], [7.47, 7.36, 30.44], [2.44, 6.01, 43.37], [6.14, 6.02, 42.92], [4.24, 4.21, 41.85], [1.41, 7.82, 41.32], [8.19, 6.01, 40.98], [3.09, 6.02, 39.95], [5.65, 7.82, 39.38], [0.41, 7.81, 38.67], [7.38, 6.0, 38.01], [4.48, 6.05, 37.37], [2.43, 7.84, 36.71], [6.2, 4.19, 36.08], [8.76, 6.08, 35.45], [3.71, 6.06, 34.45], [1.58, 4.3, 34.24], [7.61, 7.82, 33.25], [5.81, 5.76, 32.46], [0.39, 5.75, 32.22], [2.44, 9.63, 43.37], [6.14, 9.63, 42.92], [4.24, 7.82, 41.85], [1.41, 0.58, 41.32], [8.19, 9.62, 40.98], [3.09, 9.63, 39.95], [5.65, 0.58, 39.38], [0.41, 0.58, 38.67], [7.38, 9.62, 38.01], [4.49, 9.6, 37.34], [2.44, 0.51, 36.79], [6.22, 7.82, 35.98], [8.73, 9.61, 35.34], [3.74, 9.58, 34.37], [1.5, 7.82, 33.97], [7.66, 0.73, 33.44], [5.81, 9.76, 32.21], [0.45, 9.75, 32.0], [2.44, 2.39, 43.37], [6.14, 2.4, 42.92], [4.24, 0.59, 41.85], [1.41, 4.2, 41.32], [8.19, 2.39, 40.98], [3.09, 2.4, 39.95], [5.65, 4.2, 39.38], [0.41, 4.19, 38.67], [7.38, 2.38, 38.01], [4.47, 2.37, 37.4], [2.46, 4.23, 36.86], [6.23, 0.59, 36.02], [8.86, 2.34, 35.53], [3.59, 2.38, 34.61], [1.57, 0.47, 34.11], [7.66, 4.11, 33.7], [5.64, 2.46, 32.74], [0.68, 2.49, 32.42]], "largest_force_eV_per_A": 0.013}, "notes_on_the_results": {"warnings": ["Alone, the slab of RuAs₂ has states deep in its gap, as a face that isn't fully reconstructed does. Its bare levels, the dipole and the work may therefore be far from a real surface's, and so may the line-up where the crystals hardly bond.", "The Fermi level has reached r²SCAN's own conduction band, whose carriers hold it back, so the barriers are less sure. The edges are read just behind the relaxed atoms.", "TaSb₂ has few states at its Fermi level, which its faces, strain or doping can therefore move, and it's calculated without spin–orbit coupling."]}, "run_times": ["structure search with the learned potential PET-MAD and D3 (198 atoms): 242 s on 16 vCPUs (Intel Xeon).", "r²SCAN+rVV10 potentials and edges of a bulk crystal in our DFT code (6 atoms): 9 s on 16 vCPUs (AMD EPYC).", "HSE06 band edges of a bulk crystal in our DFT code (6 atoms): 8 s on 16 vCPUs (AMD EPYC).", "r²SCAN+rVV10 relaxation of a slab in our DFT code, 3 runs (54 to 198 atoms): 113 to 2,052 s each on 16 vCPUs (Intel Xeon).", "r²SCAN+rVV10 single point of a slab in our DFT code, 2 runs (144 to 198 atoms): 223 to 739 s each on 60 vCPUs (AMD EPYC, Intel Xeon).", "r²SCAN+rVV10 single point of a slab in our DFT code (54 atoms): 75 s on 16 vCPUs (Intel Xeon)."]}